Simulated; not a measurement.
{"formula": "NaMgPO4", "space_group": "Pnma", "property": "Bader charges", "method": {"name": "r²SCAN, with Bader's analysis of the density", "program": "our DFT code", "known_error": "In our tests on over 100 crystals, our DFT code's and VASP's mean charges of an element differed by 0.01 e in the median, and by about 0.3 e at most, in perchlorates, where our DFT code's match a calculation with all the electrons."}, "notes": ["A Bader charge is not an oxidation state: in a salt it's usually smaller, and in an alloy it also counts how the atoms share the space.", "Our own script averages the atoms' charges, and gives any maximum of the density on a bond between two like atoms of a non-metal or metalloid to those atoms.", "The remaining notes are on the crystal's structure and ground state.", "The gap in r²SCAN is typically 20 to 30% too narrow, by our tests."], "values": {"mean_charges_e": {"Na": 0.88, "Mg": 1.78, "P": 3.87, "O": -1.63}, "mean_basin_volumes_Å3": {"Na": 7.9, "Mg": 5.0, "P": 2.8, "O": 15.5}}, "structure": {"cell": {"a": 10.264, "b": 6.139, "c": 4.919}, "sites": [["Na", "4a", 0, 0, 0], ["Mg", "4c", 0.2185, 0.25, 0.4971], ["P", "4c", 0.3923, 0.25, 0.9408], ["O", "4c", 0.0357, 0.25, 0.6526], ["O", "4c", 0.3825, 0.25, 0.2506], ["O", "8d", 0.1775, 0.5522, 0.3071]], "relaxed_in": "r²SCAN", "starting_structure": "a guess, made by putting other elements into another crystal's structure, and relaxing or resizing it with learned potentials"}, "ground_state": {"method": "r²SCAN", "program": "our DFT code", "energy_above_hull_meV_per_atom": 0, "magnetic_order": "none"}, "run_times": {"this_property": ["Our DFT code, r²SCAN single point with Bader charges (28 atoms, 120 k-points): 9 s on 16 vCPUs (AMD EPYC)."]}}